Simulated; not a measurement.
{"formula": "La3Pd", "space_group": "Pnma", "property": "orbital make-up of the electronic states", "method": {"name": "r²SCAN, with Löwdin's projections of the states", "program": "our DFT code", "known_error": "In our tests on 61 crystals, our DFT code and VASP agreed within 0.05 eV on a centre and 1 point on a share nine times in ten, but another choice of orbitals often changes a share by 10 to 60% of itself, and typically moves a centre by 0.1 eV, or by 0.3 for an early metal's d and 0.7 for a metal's p."}, "notes": ["Our DFT code projects the states on free atoms' orbitals, made orthogonal by Löwdin's method, and our own script averages over energy, so counts and shares are approximate.", "A shell's centre is the mean energy of the middle 80% of its filled states, over all its element's atoms, and its marks are the means around their 10% and 90% points. Its count includes its share of the bonds, so a formally empty shell has one too.", "Energies are from the Fermi level, and states are counted down to −12 eV, or −17 for La 5d. A shell may have gaps between its marks, so its centre is a mean and needn't be a level. Weight in a distant band can pull a mark far out, and the centre too.", "Densities of states are of both spins, and are converged to about 5%, except beside narrow peaks and in dips. Those at the Fermi level are averaged over about 0.1 eV, so beside a steep edge they take in its tail.", "The rest of the states lies in shells that aren't named, such as most elements' outer s, or in no orbital, as between the atoms. Most metals' empty p shells aren't projected on, so their neighbours' counts and shares take in part of that weight.", "The d shell of La is wide enough to take in part of the neighbours' states, so its weight in the filled states and at the Fermi level can be too high.", "The f shell of La is empty in the free atom, so its count is mixed in from other states, and its weight in the filled states and at the Fermi level depends much on the projection."], "values": {"filled_shells": {"La 5d": {"electrons_per_atom": 2.2, "centre_eV": -1.2, "lower_mark_eV": -3.4, "upper_mark_eV": -0.2}, "La 4f": {"electrons_per_atom": 0.1, "centre_eV": -1.36, "lower_mark_eV": -3.6, "upper_mark_eV": -0.1}, "Pd 4d": {"electrons_per_atom": 9.1, "centre_eV": -3.59, "lower_mark_eV": -3.9, "upper_mark_eV": -3.3}}, "states_at_the_fermi_level_per_eV_per_atom": 0.95, "mean_states_per_eV_per_atom_in_ranges_from_the_fermi_level": {"−1.5 to 0 eV": 1.02, "−0.3 to 0 eV": 1.16, "0 to 0.3 eV": 1.18, "0 to 1.5 eV": 1.56}, "shares_at_the_fermi_level_percent": {"La 5d": 77, "La 4f": 8, "Pd 4d": 3, "the rest": 12}, "states_at_the_fermi_level_per_eV_per_atom_of_its_element": {"La 5d": 0.97, "La 4f": 0.1, "Pd 4d": 0.11}}, "structure": {"cell": {"a": 7.334, "b": 10.387, "c": 6.769}, "sites": [["La", "4c", 0.0211, 0.25, 0.1459], ["La", "8d", 0.1687, 0.061, 0.6717], ["Pd", "4c", 0.3752, 0.25, 0.9223]], "relaxed_in": "r²SCAN", "starting_structure": "a guess, made by putting other elements into another crystal's structure, and relaxing or resizing it with learned potentials"}, "ground_state": {"method": "r²SCAN", "program": "our DFT code", "energy_above_hull_meV_per_atom": 8, "magnetic_order": "none"}, "notes_on_the_results": {"notes": ["Within 1.5 eV of the Fermi level the density of states, per eV and atom and averaged over about 0.1 eV, is highest (2.42) at the upper end of that range. Within 1.5 eV of the Fermi level it is lowest (0.71) at −1.45 eV."]}, "run_times": {"this_property": ["Our DFT code, r²SCAN single point with density of states (16 atoms, 120 k-points, 630-point k-mesh for the density of states): 99 s on 16 vCPUs (AMD EPYC)."]}}